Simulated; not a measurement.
{"formula": "RbCuH2", "space_group": "Fddd", "property": "band gap", "method": {"name": "HSE06, without phonons or spin–orbit coupling, but for the values that name the coupling", "program": "dft", "known_error": "In our tests on 80 compounds of Cu or Ag, HSE06 missed the measured gap by 0.35 eV on average, and was usually too narrow."}, "notes": ["HSE06's band edges were sought on its k-mesh, at points where the ground state's bands lie at or near their edges, and where its own levels pointed to a narrower gap. So a place that symmetry doesn't fix is usually taken from those bands, and is only rough.", "Coordinates of k are in the reciprocal axes of the conventional cell."], "structure": {"origin_choice": 2, "cell": {"a": 4.662, "b": 11.519, "c": 20.807}, "sites": [["Rb", "16g", 0.125, 0.125, 0.2973], ["Cu", "8a", 0.125, 0.125, 0.125], ["Cu", "8b", 0.125, 0.125, 0.625], ["H", "32h", 0.1234, 0.2963, 0.4162]], "relaxed_in": "r²SCAN", "starting_structure": "a guess, made by putting other elements into another crystal's structure, and relaxing or resizing it with learned potentials"}, "values": {"band_gap_eV": 2.49, "gap_type": "indirect, but nearly direct", "valence_top_at": "near k = (0.53, 0, 0)", "conduction_bottom_at": "near k = (0.5, 0, 0)", "least_direct_gap_eV": 2.51, "least_direct_gap_at": "near k = (0.5, 0, 0)", "band_gap_with_spin_orbit_eV": 2.49}, "ground_state": {"method": "r²SCAN", "program": "dft", "energy_above_hull_meV_per_atom": 0, "band_gap_eV": 1.71, "magnetic_order": "none"}, "notes_on_the_results": {"notes": ["At their nearest, the two edges' k-points lie 0.05 Å⁻¹ apart.", "Spin–orbit coupling doesn't change the gap in r²SCAN on this structure, and so is taken not to change HSE06's."]}, "run_times": {"this_property": ["HSE06 single point with band energies (16 atoms, 40 k-points, bands at 2 k-points): 26 s on 16 vCPUs (Intel Xeon).", "r²SCAN+SOC single point with band energies (16 atoms, 48 k-points, with a search for the band edges over many further k-points): 16 s on 16 vCPUs (Intel Xeon).", "Together these used 11 vCPU-minutes.", "Of these, the runs added for a study of the band edges with spin–orbit coupling (methods run: r²SCAN+SOC) used 4.3 vCPU-minutes.", "A calculation may also rest on runs that weren't added for it."]}}